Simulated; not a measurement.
{"series": "Adsorption of H on fluorinated crystalline oxides", "what_changes": "the oxide", "about": "These values are gathered from the members' own records, and the series may have further members that aren't given here. A pair of members is compared in the methods that have both. The methods disagree on it if two put it in opposite orders, each by more than any stated margin, and it's otherwise too close to tell if one is within that margin. Signs are counted likewise. A percentage is null where the mean size is within the margin. Agreement between methods doesn't show that they're right.", "quantities": [{"quantity": "adsorption energy, in eV", "methods_and_checks": ["Plane-wave PAW DFT, with one adsorbate in a periodic slab's cell. A learned potential proposed the poses, r²SCAN+rVV10 relaxed the best, and the other functionals took its lowest structure, which they relaxed again on metals and left as it was elsewhere, so another form may be lower in them. Each value is for the lowest structure found in which the adsorbate stays whole, counted from the clean slab and the free adsorbate, and is negative for binding. A member that reacted in every start, or in effect in its lowest structure, is missing. Reactions weren't searched for and no barrier was calculated, so a member with no remark on a lower product may be only metastable too. Members can also differ in their cell, as each one's coverage shows, and unlike surfaces in their slab's thickness and in how fully they're ended."], "members": [{"member": "fluorinated MgO(111), with 13.1 bridging F per nm²", "note": "1.1 per nm²; no bond to the surface; its class is unchecked against measurements", "r²SCAN+rVV10": -0.05, "rev-vdW-DF2": -0.05, "RPBE-D3": -0.04, "HSE06-D3": -0.04, "ωB97M-V": 0.02}, {"member": "fluorinated α-Al₂O₃(0001), with 15.3 bridging F per nm²", "note": "0.7 per nm²; no bond to the surface; its class is unchecked against measurements", "r²SCAN+rVV10": -0.04, "rev-vdW-DF2": -0.05, "RPBE-D3": -0.03, "HSE06-D3": -0.03, "ωB97M-V": 0.01}, {"member": "α-cristobalite SiO₂(101) with 4.9 F per nm²", "note": "0.6 per nm²; no bond to the surface; its class is unchecked against measurements", "r²SCAN+rVV10": -0.08, "rev-vdW-DF2": -0.07, "RPBE-D3": -0.05, "HSE06-D3": -0.04, "ωB97M-V": 0.03}, {"member": "fluorinated anatase TiO₂(101), with 5.2 terminal F and 5.2 bridging F per nm²", "note": "0.9 per nm²; H bonded to the surface's O at 0.98 Å, reaching below the outermost atoms; this state may have a partly filled band, so its energy may depend more than usual on the coverage; its class is unchecked against measurements; its own record has a doubt", "r²SCAN+rVV10": -2.23, "rev-vdW-DF2": -2.36, "RPBE-D3": -2.25, "HSE06-D3": -1.95}, {"member": "fluorinated wurtzite ZnO(10-10), with 11.9 F per nm²", "note": "0.7 per nm²; H bonded to the surface's O at 0.97 Å, with 1 Zn–O bond of the slab opened, reaching below the outermost atoms; counted from a metastable form of the clean slab; on a denser k-mesh than usual; this state may have a partly filled band, so its energy may depend more than usual on the coverage; its class is unchecked against measurements; its own record has a doubt", "r²SCAN+rVV10": -2.63, "rev-vdW-DF2": -2.91, "RPBE-D3": -2.74}, {"member": "fluorinated β-Ga₂O₃(010), with 2.9 terminal F and 8.7 bridging F per nm²", "note": "0.7 per nm²; H bonded to the surface's O at 0.97 Å, reaching below the outermost atoms; counted from a metastable form of the clean slab; on a denser k-mesh than usual; this state may have a partly filled band, so its energy may depend more than usual on the coverage; its class is unchecked against measurements; its own record has a doubt", "r²SCAN+rVV10": -1.58, "rev-vdW-DF2": -2.13, "RPBE-D3": -1.93}, {"member": "fluorinated rutile GeO₂(110), with 5.6 terminal F and 5.6 bridging F per nm²", "note": "0.9 per nm²; H bonded to the surface's F at 1.03 Å; on a denser k-mesh than usual; this state may have a partly filled band, so its energy may depend more than usual on the coverage; its class is unchecked against measurements; its own record has a doubt", "r²SCAN+rVV10": -1.92, "rev-vdW-DF2": -2.57, "RPBE-D3": -2.32}, {"member": "fluorinated bixbyite Y₂O₃(111), with 3.1 bridging F per nm²", "note": "0.5 per nm²; H bonded to the surface's O at 0.96 Å; its class is unchecked against measurements", "r²SCAN+rVV10": -1.27, "rev-vdW-DF2": -1.3, "RPBE-D3": -1.16, "HSE06-D3": -1.27, "ωB97M-V": -0.97}, {"member": "fluorinated monoclinic ZrO₂(-111), with 18.0 F per nm²", "note": "0.8 per nm²; H bonded to the surface's F at 1.01 Å, with 1 Zr–F bond of the slab opened; counted from a metastable form of the clean slab; its class is unchecked against measurements", "r²SCAN+rVV10": -1.08, "rev-vdW-DF2": -1.23, "RPBE-D3": -1.1, "HSE06-D3": -1.11, "ωB97M-V": -0.91}, {"member": "fluorinated bixbyite In₂O₃(111), with 3.4 bridging F per nm²", "note": "0.6 per nm²; H bonded to the surface's O at 0.97 Å; on a denser k-mesh than usual; this state may have a partly filled band, so its energy may depend more than usual on the coverage; its class is unchecked against measurements; its own record has a doubt", "r²SCAN+rVV10": -3.0, "rev-vdW-DF2": -3.32, "RPBE-D3": -3.07}, {"member": "fluorinated rutile SnO₂(110), with 4.7 terminal F and 4.7 bridging F per nm²", "note": "0.8 per nm²; H bonded to the surface's F at 1.15 Å; on a denser k-mesh than usual; this state may have a partly filled band, so its energy may depend more than usual on the coverage; its class is unchecked against measurements; its own record has a doubt", "r²SCAN+rVV10": -2.91, "rev-vdW-DF2": -3.44, "RPBE-D3": -3.13}, {"member": "fluorinated hexagonal La₂O₃(0001), with 15.0 F per nm²", "note": "0.8 per nm²; H bonded to the surface's O at 0.99 Å, reaching below the outermost atoms; counted from a metastable form of the clean slab; on a denser k-mesh than usual; its class is unchecked against measurements", "r²SCAN+rVV10": -0.67, "rev-vdW-DF2": -0.78, "RPBE-D3": -0.76}, {"member": "fluorinated monoclinic HfO₂(-111), with 18.3 F per nm²", "note": "0.8 per nm²; H bonded to the surface's F at 1.02 Å, with 1 Hf–F bond of the slab opened; counted from a metastable form of the clean slab; its class is unchecked against measurements", "r²SCAN+rVV10": -0.66, "rev-vdW-DF2": -0.84, "RPBE-D3": -0.7, "HSE06-D3": -0.68, "ωB97M-V": -0.43}], "agreement": {"margin": 0.05, "all methods": {"on_each_member's_sign": {"agree": 10, "disagree": 0, "too_close_to_tell": 3}, "on_each_pair's_order": {"agree": 72, "disagree": 3, "too_close_to_tell": 3}}, "rev-vdW-DF2 against r²SCAN+rVV10": {"on_each_member's_sign": {"agree": 11, "disagree": 0, "too_close_to_tell": 2}, "on_each_pair's_order": {"agree": 72, "disagree": 2, "too_close_to_tell": 4}, "mean_difference": -0.225, "mean_absolute_difference_as_percent_of_the_mean_size": 16.3, "mean_absolute_difference_in_changes_between_members_as_percent_of_their_mean_size": 20.1}, "RPBE-D3 against r²SCAN+rVV10": {"on_each_member's_sign": {"agree": 10, "disagree": 0, "too_close_to_tell": 3}, "on_each_pair's_order": {"agree": 72, "disagree": 2, "too_close_to_tell": 4}, "mean_difference": -0.0892, "mean_absolute_difference_as_percent_of_the_mean_size": 8.2, "mean_absolute_difference_in_changes_between_members_as_percent_of_their_mean_size": 12.9}, "HSE06-D3 against r²SCAN+rVV10": {"on_each_member's_sign": {"agree": 4, "disagree": 0, "too_close_to_tell": 3}, "on_each_pair's_order": {"agree": 18, "disagree": 0, "too_close_to_tell": 3}, "mean_difference": 0.0414, "mean_absolute_difference_as_percent_of_the_mean_size": 7.2, "mean_absolute_difference_in_changes_between_members_as_percent_of_their_mean_size": 10.6}, "ωB97M-V against r²SCAN+rVV10": {"on_each_member's_sign": {"agree": 3, "disagree": 0, "too_close_to_tell": 3}, "on_each_pair's_order": {"agree": 12, "disagree": 0, "too_close_to_tell": 3}, "mean_difference": 0.155, "mean_absolute_difference_as_percent_of_the_mean_size": 29.2, "mean_absolute_difference_in_changes_between_members_as_percent_of_their_mean_size": 18.2}}}]}